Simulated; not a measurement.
{"series": "Wet etching by water, helped by H₃PO₄, with 3 further water molecules: Si–H, with H or OH on the centre", "what_changes": "the number of OH groups on the centre", "about": "These values are gathered from the members' own records, and the series may have further members that aren't given here. A pair of members is compared in the methods that have both. The methods disagree on it if two put it in opposite orders, each by more than any stated margin, and it's otherwise too close to tell if one is within that margin. Signs are counted likewise. A percentage is null where the mean size is within the margin. Agreement between methods doesn't show that they're right.", "quantities": [{"quantity": "the free-energy barrier at 25 °C, in kJ/mol, as the largest rise from the separate reactants, their complex or an intermediate", "methods_and_checks": ["Each cluster is a free molecule, whose name gives the bond that breaks after a dash, or as atoms 1 and 2 of its SMILES, and one step's rate isn't a film's etch rate. The functionals' values are def2-TZVPD single points by PySCF 2.15.1, in SMD water unless another continuum is named, on B3LYP-D4's structures, which a learned potential proposed, and with B3LYP-D4's vibrations. Any CCSD(T) is Psi4 1.11's DLPNO, with MP2's correction to the basis limit and ωB97M-V's solvation. The separate reactants are the cluster alone, and the etchant with its waters, each at 1 mol/L but for water, which is pure. Every method's barrier is along the path whose top is the lowest found by ωB97M-V, though it may start from a minimum beside that path, and every method's highest free energy is on that same path, which needn't be the lowest by the other methods. These calculations missed their check against measurements. ωB97M-V's barriers are 13 kJ/mol (17%) off on average for molecules in water, and order 49 of 53 clearly different pairs rightly, but its differences are about as far off as the measured ones are large. Against films' etch rates it's 27 kJ/mol (30%) off for Si, Ge and their compounds, and 44 (54%) too low for metals' oxides. It orders only 24 of 35 clear pairs of films rightly, and wrongly makes nitride faster than silica in dilute HF, and Ge slower than Si in H₂O₂.", "Water's own path also runs in such a bath, so a barrier above water's doesn't mean that this etchant slows the step."], "members": [{"member": "SiH₃–H", "note": "Direct.", "ωB97M-V": 130.3, "PBE0-D3(BJ)": 116.7, "r²SCAN-D4": 109.3, "LC-ωPBE-D3(BJ)": 125.9, "CCSD(T)": 142.7, "ωB97M-V in C-PCM": 136.0}, {"member": "Si(OH)₃–H", "note": "Associative.", "ωB97M-V": 105.2, "PBE0-D3(BJ)": 93.0, "r²SCAN-D4": 79.9, "LC-ωPBE-D3(BJ)": 100.6, "ωB97M-V in C-PCM": 109.4}], "agreement": {"margin": 4.0, "all methods": {"on_each_member's_sign": {"agree": 2, "disagree": 0}, "on_each_pair's_order": {"agree": 1, "disagree": 0}}, "PBE0-D3(BJ) against ωB97M-V": {"on_each_member's_sign": {"agree": 2, "disagree": 0}, "on_each_pair's_order": {"agree": 1, "disagree": 0}, "mean_difference": -12.9, "mean_absolute_difference_as_percent_of_the_mean_size": 11.0, "mean_absolute_difference_in_changes_between_members_as_percent_of_their_mean_size": 5.6}, "r²SCAN-D4 against ωB97M-V": {"on_each_member's_sign": {"agree": 2, "disagree": 0}, "on_each_pair's_order": {"agree": 1, "disagree": 0}, "mean_difference": -23.2, "mean_absolute_difference_as_percent_of_the_mean_size": 19.7, "mean_absolute_difference_in_changes_between_members_as_percent_of_their_mean_size": 17.1}, "LC-ωPBE-D3(BJ) against ωB97M-V": {"on_each_member's_sign": {"agree": 2, "disagree": 0}, "on_each_pair's_order": {"agree": 1, "disagree": 0}, "mean_difference": -4.5, "mean_absolute_difference_as_percent_of_the_mean_size": 3.8, "mean_absolute_difference_in_changes_between_members_as_percent_of_their_mean_size": 0.8}, "ωB97M-V in C-PCM against ωB97M-V": {"on_each_member's_sign": {"agree": 2, "disagree": 0}, "on_each_pair's_order": {"agree": 1, "disagree": 0}, "mean_difference": 4.95, "mean_absolute_difference_as_percent_of_the_mean_size": 4.2, "mean_absolute_difference_in_changes_between_members_as_percent_of_their_mean_size": 6.0}}}, {"quantity": "the path's highest free energy above the separate reactants at 25 °C, in kJ/mol", "methods_and_checks": ["Each cluster is a free molecule, whose name gives the bond that breaks after a dash, or as atoms 1 and 2 of its SMILES, and one step's rate isn't a film's etch rate. The functionals' values are def2-TZVPD single points by PySCF 2.15.1, in SMD water unless another continuum is named, on B3LYP-D4's structures, which a learned potential proposed, and with B3LYP-D4's vibrations. Any CCSD(T) is Psi4 1.11's DLPNO, with MP2's correction to the basis limit and ωB97M-V's solvation. The separate reactants are the cluster alone, and the etchant with its waters, each at 1 mol/L but for water, which is pure. Every method's barrier is along the path whose top is the lowest found by ωB97M-V, though it may start from a minimum beside that path, and every method's highest free energy is on that same path, which needn't be the lowest by the other methods. These calculations missed their check against measurements. ωB97M-V's barriers are 13 kJ/mol (17%) off on average for molecules in water, and order 49 of 53 clearly different pairs rightly, but its differences are about as far off as the measured ones are large. Against films' etch rates it's 27 kJ/mol (30%) off for Si, Ge and their compounds, and 44 (54%) too low for metals' oxides. It orders only 24 of 35 clear pairs of films rightly, and wrongly makes nitride faster than silica in dilute HF, and Ge slower than Si in H₂O₂.", "Water's own path also runs in such a bath, so a barrier above water's doesn't mean that this etchant slows the step."], "members": [{"member": "SiH₃–H", "ωB97M-V": 130.3, "PBE0-D3(BJ)": 116.7, "r²SCAN-D4": 109.3, "LC-ωPBE-D3(BJ)": 125.9, "CCSD(T)": 142.7, "ωB97M-V in C-PCM": 136.0}, {"member": "Si(OH)₃–H", "ωB97M-V": 105.2, "PBE0-D3(BJ)": 93.0, "r²SCAN-D4": 79.9, "LC-ωPBE-D3(BJ)": 100.6, "ωB97M-V in C-PCM": 109.4}], "agreement": {"margin": 4.0, "all methods": {"on_each_member's_sign": {"agree": 2, "disagree": 0}, "on_each_pair's_order": {"agree": 1, "disagree": 0}}, "PBE0-D3(BJ) against ωB97M-V": {"on_each_member's_sign": {"agree": 2, "disagree": 0}, "on_each_pair's_order": {"agree": 1, "disagree": 0}, "mean_difference": -12.9, "mean_absolute_difference_as_percent_of_the_mean_size": 11.0, "mean_absolute_difference_in_changes_between_members_as_percent_of_their_mean_size": 5.6}, "r²SCAN-D4 against ωB97M-V": {"on_each_member's_sign": {"agree": 2, "disagree": 0}, "on_each_pair's_order": {"agree": 1, "disagree": 0}, "mean_difference": -23.2, "mean_absolute_difference_as_percent_of_the_mean_size": 19.7, "mean_absolute_difference_in_changes_between_members_as_percent_of_their_mean_size": 17.1}, "LC-ωPBE-D3(BJ) against ωB97M-V": {"on_each_member's_sign": {"agree": 2, "disagree": 0}, "on_each_pair's_order": {"agree": 1, "disagree": 0}, "mean_difference": -4.5, "mean_absolute_difference_as_percent_of_the_mean_size": 3.8, "mean_absolute_difference_in_changes_between_members_as_percent_of_their_mean_size": 0.8}, "ωB97M-V in C-PCM against ωB97M-V": {"on_each_member's_sign": {"agree": 2, "disagree": 0}, "on_each_pair's_order": {"agree": 1, "disagree": 0}, "mean_difference": 4.95, "mean_absolute_difference_as_percent_of_the_mean_size": 4.2, "mean_absolute_difference_in_changes_between_members_as_percent_of_their_mean_size": 6.0}}}]}